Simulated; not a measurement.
{"formula": "CsAtCl6", "space_group": "R-3m", "property": "orbital make-up of the electronic states", "method": {"name": "r²SCAN+rVV10, with Löwdin's projections of the states", "program": "our DFT code", "known_error": "In our tests on 61 crystals, our DFT code and VASP agreed within 0.05 eV on a centre and 1 point on a share nine times in ten, but another choice of orbitals often changes a share by 10 to 60% of itself, and typically moves a centre by 0.1 eV, or by 0.3 for an early metal's d and 0.7 for a metal's p."}, "notes": ["Our DFT code projects the states on free atoms' orbitals, made orthogonal by Löwdin's method, and our own script averages over energy, so counts and shares are approximate.", "A shell's centre is the mean energy of the middle 80% of its filled states, over all its element's atoms, and its marks are the means around their 10% and 90% points. Its count includes its share of the bonds, so a formally empty shell has one too.", "Energies are from the valence-band top, and states are counted down to −17 eV. A shell may have gaps between its marks, so its centre is a mean and needn't be a level. Weight in a distant band can pull a mark far out, and the centre too.", "The shares of the highest filled and the lowest empty state are means over any states that are degenerate with them. Those within 0.3 eV can differ, since a flatter band nearby can outweigh that state.", "The rest of the states lies in shells that aren't named, such as most elements' outer s, or in no orbital, as between the atoms. Most metals' empty p shells aren't projected on, so their neighbours' counts and shares take in part of that weight.", "The empty d shell of Cs isn't projected on, so the other atoms' shares take in part of that weight.", "These states are calculated without spin–orbit coupling, which would split At 6p and Cs 5p.", "The remaining notes are on the crystal's structure and ground state.", "Nearly all the compounds of At from which the hull is built are copies of like elements' compounds, so a missing competing phase is likelier than usual.", "Spin–orbit coupling, left out unless a result names it, is strong in At. In our r²SCAN tests it raised four astatides' formation energies by 0.2 eV per At atom, lowered KAtF₄'s by as much, and narrowed the astatides' gaps by up to 0.9 eV.", "The gap of a halide in r²SCAN+rVV10 is typically 25 to 35% too narrow, by our tests.", "With spin–orbit coupling a gap in r²SCAN+rVV10 is usually too narrow, so it needn't be nearer the real one than the gap without."], "values": {"filled_shells": {"Cs 5p": {"electrons_per_atom": 6.0, "centre_eV": -5.95, "lower_mark_eV": -6.0, "upper_mark_eV": -5.5}, "At 6p": {"electrons_per_atom": 3.1, "centre_eV": null, "lower_mark_eV": null, "upper_mark_eV": -4.7}, "Cl 3p": {"electrons_per_atom": 5.4, "centre_eV": -1.26, "lower_mark_eV": -3.5, "upper_mark_eV": -0.4}}, "shares_within_0.3_eV_of_the_valence_band_top_percent": {"Cl 3p": 97, "the rest": 3}, "shares_within_0.3_eV_of_the_conduction_band_bottom_percent": {"At 6p": 47, "Cl 3p": 46, "the rest": 8}, "shares_of_the_highest_filled_state_percent": {"Cl 3p": 100}, "shares_of_the_lowest_empty_state_percent": {"At 6p": 48, "Cl 3p": 45, "the rest": 7}}, "structure": {"cell": {"a": 9.91, "c": 8.994}, "sites": [["Cs", "3a", 0, 0, 0], ["At", "3b", 0, 0, 0.5], ["Cl", "18h", 0.1194, 0.8806, 0.6679]], "relaxed_in": "r²SCAN+rVV10", "starting_structure": "a guess, made by putting other elements into another crystal's structure, with its cell estimated from like compounds, by learned potentials and a fit to DFT's volumes"}, "ground_state": {"method": "r²SCAN+rVV10", "program": "our DFT code", "energy_above_hull_meV_per_atom": 0, "magnetic_order": "none"}, "notes_on_the_results": {"notes": ["Part of At 6p lies far down, among the s bands, which pull its lower mark down to −14.1 eV, and can pull its centre too, which comes out at −5.95 eV, so neither is given as a value.", "The highest energy at which Cs 5p holds most of the states is −5.84 eV, and the next band begins 0.70 eV above that."]}, "run_times": {"this_property": ["Our DFT code, r²SCAN+rVV10 single point with density of states (8 atoms, 4×4×4 k-mesh, 9×9×9 k-mesh for the density of states): 11 s on 16 vCPUs (Intel Xeon)."]}}